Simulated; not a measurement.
{"series": "Adsorption of HCOOH on rutile TiO₂(110)", "what_changes": "how the surface is ended", "about": "These values are gathered from the members' own records, and the series may have further members that aren't given here. A pair of members is compared in the methods that have both. The methods disagree on it if two put it in opposite orders, each by more than any stated margin, and it's otherwise too close to tell if one is within that margin. Signs are counted likewise. A percentage is null where the mean size is within the margin. Agreement between methods doesn't show that they're right.", "quantities": [{"quantity": "adsorption energy, in eV", "methods_and_checks": ["Plane-wave PAW DFT, with one adsorbate in a periodic slab's cell. A learned potential proposed the poses, r²SCAN+rVV10 relaxed the best, and the other functionals took its lowest structure, which they relaxed again on metals and left as it was elsewhere, so another form may be lower in them. Each value is for the lowest structure found in which the adsorbate stays whole, counted from the clean slab and the free adsorbate, and is negative for binding. A member that reacted in every start, or in effect in its lowest structure, is missing. Reactions weren't searched for and no barrier was calculated, so a member with no remark on a lower product may be only metastable too. Members can also differ in their cell, as each one's coverage shows, and unlike surfaces in their slab's thickness and in how fully they're ended."], "members": [{"member": "bare rutile TiO₂(110)", "note": "0.9 per nm²; O bonded to the surface's Ti at 2.08 Å, hydrogen-bonded; the search also met a lower product of a reaction, at -2.24 eV in r²SCAN+rVV10", "r²SCAN+rVV10": -1.46, "rev-vdW-DF2": -1.26, "RPBE-D3": -1.04, "HSE06-D3": -1.43, "ωB97M-V": -1.39}, {"member": "chlorinated rutile TiO₂(110), with 2.6 terminal Cl and 2.6 bridging Cl per nm²", "note": "0.9 per nm²; O bonded to the surface's Ti at 2.05 Å, hydrogen-bonded; its class is unchecked against measurements", "r²SCAN+rVV10": -1.5, "rev-vdW-DF2": -1.28, "RPBE-D3": -1.03, "HSE06-D3": -1.45, "ωB97M-V": -1.46}, {"member": "fluorinated rutile TiO₂(110), with 5.2 terminal F and 5.2 bridging F per nm²", "note": "0.9 per nm²; O bonded to the surface's Ti at 2.15 Å, hydrogen-bonded; counted from a metastable form of the clean slab; its class is unchecked against measurements", "r²SCAN+rVV10": -0.42, "rev-vdW-DF2": -0.26, "RPBE-D3": 0.01, "HSE06-D3": -0.31, "ωB97M-V": -0.32}], "agreement": {"margin": 0.05, "all methods": {"on_each_member's_sign": {"agree": 2, "disagree": 0, "too_close_to_tell": 1}, "on_each_pair's_order": {"agree": 2, "disagree": 0, "too_close_to_tell": 1}}, "rev-vdW-DF2 against r²SCAN+rVV10": {"on_each_member's_sign": {"agree": 3, "disagree": 0}, "on_each_pair's_order": {"agree": 2, "disagree": 0, "too_close_to_tell": 1}, "mean_difference": 0.193, "mean_absolute_difference_as_percent_of_the_mean_size": 17.2, "mean_absolute_difference_in_changes_between_members_as_percent_of_their_mean_size": 5.6}, "RPBE-D3 against r²SCAN+rVV10": {"on_each_member's_sign": {"agree": 2, "disagree": 0, "too_close_to_tell": 1}, "on_each_pair's_order": {"agree": 2, "disagree": 0, "too_close_to_tell": 1}, "mean_difference": 0.44, "mean_absolute_difference_as_percent_of_the_mean_size": 39.1, "mean_absolute_difference_in_changes_between_members_as_percent_of_their_mean_size": 4.6}, "HSE06-D3 against r²SCAN+rVV10": {"on_each_member's_sign": {"agree": 3, "disagree": 0}, "on_each_pair's_order": {"agree": 2, "disagree": 0, "too_close_to_tell": 1}, "mean_difference": 0.0633, "mean_absolute_difference_as_percent_of_the_mean_size": 5.6, "mean_absolute_difference_in_changes_between_members_as_percent_of_their_mean_size": 7.4}, "ωB97M-V against r²SCAN+rVV10": {"on_each_member's_sign": {"agree": 3, "disagree": 0}, "on_each_pair's_order": {"agree": 2, "disagree": 0, "too_close_to_tell": 1}, "mean_difference": 0.07, "mean_absolute_difference_as_percent_of_the_mean_size": 6.2, "mean_absolute_difference_in_changes_between_members_as_percent_of_their_mean_size": 5.6}}}]}